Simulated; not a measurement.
{"series": "Adsorption of the compounds MMe3 on amorphous HfO₂ with 6.7 OH per nm²", "what_changes": "the central atom M", "about": "These values are gathered from the members' own records, and the series may have further members that aren't given here. A pair of members is compared in the methods that have both. The methods disagree on it if two put it in opposite orders, each by more than any stated margin, and it's otherwise too close to tell if one is within that margin. Signs are counted likewise. A percentage is null where the mean size is within the margin. Agreement between methods doesn't show that they're right.", "quantities": [{"quantity": "adsorption energy, in eV", "methods_and_checks": ["Plane-wave PAW DFT, with one adsorbate in a periodic slab's cell. A learned potential proposed the poses, r²SCAN+rVV10 relaxed the best, and the other functionals took its lowest structure, which they relaxed again on metals and left as it was elsewhere, so another form may be lower in them. Each value is for the lowest structure found in which the adsorbate stays whole, counted from the clean slab and the free adsorbate, and is negative for binding. A member that reacted in every start, or in effect in its lowest structure, is missing. Reactions weren't searched for and no barrier was calculated, so a member with no remark on a lower product may be only metastable too. Members can also differ in their cell, as each one's coverage shows, and unlike surfaces in their slab's thickness and in how fully they're ended."], "members": [{"member": "BMe3", "note": "0.8 per nm²; B bonded to the surface's O at 1.65 Å; its class is unchecked against measurements", "r²SCAN+rVV10": -0.82, "rev-vdW-DF2": -0.67, "RPBE-D3": -0.65, "HSE06-D3": -0.9, "ωB97M-V": -0.84}, {"member": "AlMe3", "note": "0.8 per nm²; Al bonded to the surface's O at 1.81 Å, with 1 Hf–O bond of the slab opened; counted from the monomer, though its vapour can be largely dimers; its class is unchecked against measurements", "r²SCAN+rVV10": -1.72, "rev-vdW-DF2": -1.45, "RPBE-D3": -1.35, "HSE06-D3": -1.69, "ωB97M-V": -1.65}, {"member": "GaMe3", "note": "0.8 per nm²; Ga bonded to the surface's O at 2.05 Å; its class is unchecked against measurements", "r²SCAN+rVV10": -1.17, "rev-vdW-DF2": -0.88, "RPBE-D3": -0.88, "HSE06-D3": -1.23, "ωB97M-V": -1.12}, {"member": "InMe3", "note": "0.8 per nm²; In bonded to the surface's O at 2.35 Å; its class is unchecked against measurements", "r²SCAN+rVV10": -1.22, "rev-vdW-DF2": -0.93, "RPBE-D3": -0.98, "HSE06-D3": -1.34, "ωB97M-V": -1.24}], "agreement": {"margin": 0.05, "all methods": {"on_each_member's_sign": {"agree": 4, "disagree": 0}, "on_each_pair's_order": {"agree": 5, "disagree": 0, "too_close_to_tell": 1}}, "rev-vdW-DF2 against r²SCAN+rVV10": {"on_each_member's_sign": {"agree": 4, "disagree": 0}, "on_each_pair's_order": {"agree": 5, "disagree": 0, "too_close_to_tell": 1}, "mean_difference": 0.25, "mean_absolute_difference_as_percent_of_the_mean_size": 20.3, "mean_absolute_difference_in_changes_between_members_as_percent_of_their_mean_size": 16.0}, "RPBE-D3 against r²SCAN+rVV10": {"on_each_member's_sign": {"agree": 4, "disagree": 0}, "on_each_pair's_order": {"agree": 5, "disagree": 0, "too_close_to_tell": 1}, "mean_difference": 0.267, "mean_absolute_difference_as_percent_of_the_mean_size": 21.7, "mean_absolute_difference_in_changes_between_members_as_percent_of_their_mean_size": 23.6}, "HSE06-D3 against r²SCAN+rVV10": {"on_each_member's_sign": {"agree": 4, "disagree": 0}, "on_each_pair's_order": {"agree": 5, "disagree": 0, "too_close_to_tell": 1}, "mean_difference": -0.0575, "mean_absolute_difference_as_percent_of_the_mean_size": 5.9, "mean_absolute_difference_in_changes_between_members_as_percent_of_their_mean_size": 17.1}, "ωB97M-V against r²SCAN+rVV10": {"on_each_member's_sign": {"agree": 4, "disagree": 0}, "on_each_pair's_order": {"agree": 5, "disagree": 0, "too_close_to_tell": 1}, "mean_difference": 0.02, "mean_absolute_difference_as_percent_of_the_mean_size": 3.2, "mean_absolute_difference_in_changes_between_members_as_percent_of_their_mean_size": 12.4}}}]}